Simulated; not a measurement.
{"material": "Pm-3m TlCl(110) on P2₁/c Sr₂B₂O₅(001)", "family": "junctions of semiconductors and insulators", "design": {"substrate": "Sr2B2O5", "film": "TlCl", "fit": 1}, "method": "One abrupt interface between two stoichiometric slabs in vacuum, at 0 K, with the film strained to the substrate. Indices are on the axes of each space group's standard setting. Each crystal was relaxed beforehand in r²SCAN+rVV10 in VASP. The learned potential PET-MAD ranked its faces and endings, and with D3 chose the arrangement, and but for magnetic metals and some other magnets set the film's thinning and inner displacements and each slab's far face, which DFT holds as they are. r²SCAN+rVV10 in our DFT code (PAW, 480 eV, dipole correction) relaxed up to 6 Å on each side of the interface, and the same atoms of each slab alone, for up to three pairs of endings. The values are those of the pair with the highest work of separation less the cost of its two cuts, which is the potential's less what the bare slabs gain in DFT. Band edges are those of the unstrained bulk crystals in HSE06, plus any spin–orbit shift, lined up by the atoms' potentials in each slab's middle, and followed to the interface along any field there. The spin–orbit shifts of TlCl are HSE06's own, on that build. They're how far the whole zone's edges move, against the mean potential, when the coupling is turned on. The spin–orbit shifts of Sr₂B₂O₅ are from r²SCAN in VASP.", "check_against_measurements": {"summary": "The valence offsets were compared with published measurements on 103 pairs, whatever face was measured, and the conduction offsets on 40, many of them derived from measured gaps. They were 0.91 and 0.93 eV off (root mean square). Half of the valence offsets were within 0.38 eV, but 19 missed by over 1 eV, and the worst by 3.9 eV. Sorted afterwards, those with a face that is said to be made neutral by a partly filled plane, or with a warning of a field, did no better than predicting no change, and those with a gap of over 6 eV were about 1.2 eV off. The work and the dipole are unchecked. About a fifth of the library was added after this comparison: most of its magnets, ordered alloys and semimetals, every crystal of over 24 atoms, and those with Pr, Nd or a noble gas.", "properties": {"valence offset": {"bar": "missed, with a mean error in a change of 0.92 eV, against a bar of 0.35 and 1.76 for predicting no change", "least_change_taken_as_resolved": "0.95 eV"}, "conduction offset": {"bar": "missed, with a mean error in a change of 0.70 eV, against a bar of 0.35 and 1.42 for predicting no change", "least_change_taken_as_resolved": "0.95 eV"}}}, "warnings": ["Only those faces of Sr₂B₂O₅ that have small cells were tried, so it may have one of lower energy.", "Nothing tests how far the two crystals would react in time, or whether this interface could be grown. Other faces, endings or oxygen contents can give very different values."], "caution": "Some of these results are doubtful; see the notes after them.", "substrate": {"formula": "Sr2B2O5", "space_group": "P2_1/c", "lattice_lengths_A": [7.723, 5.335, 11.824], "face": "(001)", "cells_in_the_ending": 1, "outer_planes_before_relaxing": "SrO₂, SrO at 0.4 Å, B₂O at 1.0 Å, O₂ at 2.0 Å", "on_the_relaxed_bare_face": "each element's outermost atom lies at a depth of 0.0 Å for O, 0.3 Å for Sr and 0.9 Å for B", "hse06_gap_eV": 6.17, "r2scan_rvv10_gap_without_spin_orbit_coupling_eV": 4.93, "spin_orbit_coupling_included": true, "bare_ionisation_energy_eV": 6.19, "bare_electron_affinity_eV": 0.02}, "film": {"formula": "TlCl", "space_group": "Pm-3m", "lattice_lengths_A": [3.796, 3.796, 3.796], "face": "(110)", "cells_in_the_ending": 1, "outer_planes_before_relaxing": "TlCl, TlCl at 2.7 Å", "on_the_relaxed_bare_face": "each element's outermost atom lies at a depth of 0.0 Å for Tl and 0.0 Å for Cl", "note": "The lattice lengths are the unstrained crystal's, and the bare levels the strained film's.", "hse06_gap_eV": 2.22, "r2scan_rvv10_gap_without_spin_orbit_coupling_eV": 2.37, "spin_orbit_coupling_included": true, "bare_ionisation_energy_eV": 5.97, "bare_electron_affinity_eV": 3.75}, "fit": "2 cells of TlCl(110) on 1 of Sr₂B₂O₅(001), with [1-10] along [010], in 41.2 Å² and 100 atoms; the film is strained by +1.7% and −0.6% in the plane and −0.2% along its normal", "values": {"valence_offset_eV": 1.32, "conduction_offset_eV": -2.63, "work_of_separation_J_per_m2": 0.83, "shortest_distance_across_A": 2.65, "interface_dipole_eV": 1.1, "alignment": "straddling (type I), with the lower conduction edge in TlCl and the higher valence edge in TlCl"}, "standard_errors": {}, "definitions": {"valence_offset_eV": "The film's valence edge less the substrate's.", "conduction_offset_eV": "The film's conduction edge less the substrate's.", "work_of_separation_J_per_m2": "The energy to part the interface into two relaxed slabs, with the film still strained.", "shortest_distance_across_A": "The shortest distance between an atom of the substrate and one of the film.", "interface_dipole_eV": "How far joining raises the film's levels against the substrate's, from where a common vacuum level puts them."}, "search": ["the learned potential PET-MAD, with D3's dispersion, relaxed 32 placings, and has a work of separation of 0.85 J/m² for this one", "Sr₂B₂O₅ ends, before relaxing and in one cell of its face, in SrO₂, SrO at 0.4 Å, B₂O at 1.0 Å, O₂ at 2.0 Å", "TlCl ends, before relaxing and in one cell of its face, in TlCl, TlCl at 2.7 Å"], "other_endings": [], "bonding": "shortest distance across 2.65 Å (Tl–O, the film's atom first); contacts within 1.17 times their covalent radii and 0.7 Å of both atoms' shortest: Cl–Sr 4.9 per nm² at 2.84–2.92 Å", "structure": {"cell_A": [[5.335, 0.0, 0.0], [0.0, 7.723, 0.0], [0.0, 0.0, 53.76]], "symbols": "O Sr O O Sr B B O O O O B B Sr O O Sr O O Sr O O Sr B B O O O O B B Sr O O Sr O O Sr O O Sr B B O O O O B B Sr O O Sr O O Sr O O Sr B B O O O O B B Sr O O Sr O Tl Cl Tl Cl Tl Cl Tl Cl Tl Cl Tl Cl Tl Cl Tl Cl Tl Cl Tl Cl Tl Cl Tl Cl Tl Cl Tl Cl", "substrate_atoms": 72, "positions_from_the_learned_potential_A": [[4.66, 6.99, 6.71], [3.1, 1.36, 6.98], [4.44, 3.32, 7.17], [1.51, 3.15, 7.0], [2.91, 5.23, 7.23], [0.36, 3.57, 7.56], [0.14, 7.44, 7.68], [1.49, 7.33, 7.81], [4.73, 0.46, 8.69], [0.6, 4.43, 8.71], [3.78, 5.24, 9.55], [5.13, 5.14, 9.66], [4.94, 1.27, 9.84], [2.41, 7.31, 10.26], [3.79, 1.73, 10.4], [0.82, 1.46, 10.4], [2.19, 3.53, 10.6], [0.54, 5.65, 10.69], [3.18, 7.28, 12.62], [4.85, 1.72, 12.71], [3.49, 3.8, 12.86], [1.13, 3.5, 12.94], [5.09, 5.65, 13.04], [2.3, 3.96, 13.48], [2.42, 0.1, 13.61], [1.07, 0.01, 13.75], [3.22, 0.87, 14.53], [2.12, 4.72, 14.66], [4.26, 5.58, 15.45], [2.92, 5.49, 15.59], [3.04, 1.63, 15.72], [0.24, 7.67, 16.16], [4.2, 2.08, 16.26], [1.85, 1.79, 16.34], [0.48, 3.87, 16.49], [2.16, 6.03, 16.58], [4.83, 7.64, 18.52], [3.15, 2.08, 18.61], [4.52, 4.15, 18.76], [1.54, 3.86, 18.84], [2.91, 6.0, 18.94], [0.37, 4.31, 19.38], [0.25, 0.46, 19.51], [1.6, 0.37, 19.65], [4.78, 1.22, 20.43], [0.55, 5.08, 20.57], [3.74, 5.93, 21.35], [5.09, 5.84, 21.49], [4.96, 1.99, 21.62], [2.43, 0.3, 22.06], [3.8, 2.44, 22.16], [0.82, 2.15, 22.24], [2.19, 4.23, 22.39], [0.51, 6.38, 22.48], [3.19, 0.3, 24.42], [4.86, 2.41, 24.49], [3.48, 4.48, 24.72], [1.12, 4.22, 24.69], [5.08, 6.36, 24.84], [2.27, 4.67, 25.27], [2.44, 0.81, 25.44], [1.09, 0.7, 25.57], [3.24, 1.55, 26.38], [2.03, 5.47, 26.42], [4.15, 6.34, 27.26], [2.8, 6.21, 27.39], [2.95, 2.36, 27.53], [0.16, 0.7, 27.94], [4.06, 2.78, 28.18], [1.69, 2.6, 27.93], [0.35, 4.58, 28.14], [2.01, 6.68, 28.38], [2.81, 2.81, 47.05], [0.14, 4.75, 46.99], [0.15, 2.82, 44.38], [2.81, 4.75, 44.43], [2.82, 2.82, 41.66], [0.15, 4.75, 41.66], [0.15, 2.82, 38.98], [2.82, 4.75, 38.98], [2.82, 2.82, 36.3], [0.15, 4.75, 36.3], [0.19, 2.8, 33.6], [2.81, 4.74, 33.63], [2.95, 2.78, 30.68], [0.14, 4.77, 30.97], [2.81, 6.67, 47.05], [0.14, 0.89, 46.99], [0.15, 6.68, 44.38], [2.81, 0.89, 44.43], [2.82, 6.68, 41.66], [0.15, 0.89, 41.66], [0.15, 6.68, 38.98], [2.82, 0.89, 38.98], [2.82, 6.68, 36.3], [0.15, 0.89, 36.3], [0.11, 6.68, 33.65], [2.81, 0.91, 33.61], [2.73, 6.69, 30.91], [0.13, 0.85, 30.87]], "relaxed_positions_A": [[4.66, 6.99, 6.71], [3.1, 1.36, 6.98], [4.44, 3.32, 7.17], [1.51, 3.15, 7.0], [2.91, 5.23, 7.23], [0.36, 3.57, 7.56], [0.14, 7.44, 7.68], [1.49, 7.33, 7.81], [4.73, 0.46, 8.69], [0.6, 4.43, 8.71], [3.78, 5.24, 9.55], [5.13, 5.14, 9.66], [4.94, 1.27, 9.84], [2.41, 7.31, 10.26], [3.79, 1.73, 10.4], [0.82, 1.46, 10.4], [2.19, 3.53, 10.6], [0.54, 5.65, 10.69], [3.18, 7.28, 12.62], [4.85, 1.72, 12.71], [3.49, 3.8, 12.86], [1.13, 3.5, 12.94], [5.09, 5.65, 13.04], [2.3, 3.96, 13.48], [2.42, 0.1, 13.61], [1.07, 0.01, 13.75], [3.22, 0.87, 14.53], [2.12, 4.72, 14.66], [4.26, 5.58, 15.45], [2.92, 5.49, 15.59], [3.04, 1.63, 15.72], [0.24, 7.67, 16.16], [4.2, 2.08, 16.26], [1.85, 1.79, 16.34], [0.48, 3.87, 16.49], [2.16, 6.03, 16.58], [4.83, 7.64, 18.52], [3.15, 2.08, 18.61], [4.52, 4.15, 18.76], [1.54, 3.86, 18.84], [2.91, 6.0, 18.94], [0.37, 4.31, 19.38], [0.25, 0.46, 19.51], [1.6, 0.37, 19.65], [4.78, 1.22, 20.43], [0.55, 5.08, 20.57], [3.74, 5.93, 21.35], [5.09, 5.84, 21.49], [4.96, 1.99, 21.62], [2.43, 0.3, 22.06], [3.8, 2.44, 22.16], [0.82, 2.15, 22.24], [2.19, 4.23, 22.39], [0.51, 6.38, 22.48], [3.18, 0.29, 24.41], [4.86, 2.41, 24.51], [3.48, 4.49, 24.7], [1.12, 4.22, 24.7], [5.08, 6.36, 24.85], [2.27, 4.67, 25.26], [2.43, 0.81, 25.43], [1.08, 0.71, 25.56], [3.24, 1.54, 26.37], [2.04, 5.47, 26.41], [4.16, 6.32, 27.25], [2.82, 6.21, 27.39], [2.96, 2.36, 27.52], [0.18, 0.69, 27.95], [4.07, 2.79, 28.16], [1.7, 2.59, 27.93], [0.37, 4.58, 28.15], [2.03, 6.68, 28.38], [2.81, 2.81, 47.01], [0.13, 4.75, 46.96], [0.14, 2.82, 44.35], [2.81, 4.75, 44.39], [2.81, 2.81, 41.63], [0.14, 4.75, 41.63], [0.14, 2.81, 38.95], [2.81, 4.75, 38.95], [2.81, 2.81, 36.27], [0.14, 4.75, 36.27], [0.19, 2.81, 33.61], [2.81, 4.73, 33.61], [2.95, 2.78, 30.69], [0.13, 4.76, 30.97], [2.81, 6.67, 47.01], [0.13, 0.89, 46.96], [0.14, 6.68, 44.35], [2.81, 0.89, 44.39], [2.81, 6.68, 41.63], [0.14, 0.88, 41.63], [0.14, 6.68, 38.95], [2.81, 0.88, 38.95], [2.81, 6.68, 36.27], [0.14, 0.88, 36.27], [0.1, 6.68, 33.66], [2.81, 0.9, 33.59], [2.72, 6.69, 30.94], [0.12, 0.85, 30.87]], "largest_force_eV_per_A": 0.055}, "notes_on_the_results": {"warnings": ["The comparison with measurements had no search of the whole zone, and took every spin–orbit shift from r²SCAN, so it doesn't test how the edges of TlCl are found here."]}, "run_times": ["structure search with the learned potential PET-MAD and D3 (100 atoms): 384 s on 16 vCPUs (AMD EPYC).", "r²SCAN+rVV10 potentials and edges of a bulk crystal in our DFT code, 2 runs (2 to 36 atoms): 4 to 8 s each on 16 vCPUs (AMD EPYC).", "HSE06 band edges of a bulk crystal in our DFT code (36 atoms): 28 s on 60 vCPUs (AMD EPYC).", "HSE06 band edges of a bulk crystal in our DFT code (2 atoms): 4 s on 16 vCPUs (AMD EPYC).", "r²SCAN+rVV10 relaxation of a slab in our DFT code, 3 runs (28 to 100 atoms): 24 to 85 s each on 16 vCPUs (AMD EPYC).", "r²SCAN+rVV10 single point of a slab in our DFT code, 3 runs (28 to 100 atoms): 25 to 69 s each on 16 vCPUs (AMD EPYC, Intel Xeon).", "HSE06 band edges of Sr₂B₂O₅, at listed points and over the zone, in our DFT code (36 atoms): 25 s on 16 vCPUs (AMD EPYC).", "HSE06 band edges of TlCl, at listed points and over the zone, in our DFT code (2 atoms): 6 s on 16 vCPUs (AMD EPYC).", "HSE06 band edges of TlCl over the zone, without and with spin–orbit coupling, each started from r²SCAN, in our DFT code (2 atoms): 19 s on 16 vCPUs (Intel Xeon)."]}